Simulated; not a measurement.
{"material": "amorphous Si₇₀Sc₂₀Ti₁₀ oxide", "family": "silicate, aluminate and oxynitride glasses", "design": {"Al": 0, "Mg": 0, "Sr": 0, "La": 0, "Y": 0, "Sc": 20, "Ta": 0, "Ti": 10, "nitrogen": 0}, "nominal_atomic_percent": {"Si": 24.14, "Sc": 6.9, "Ti": 3.45, "O": 65.52}, "method": "One small cell of this glass, which a learned potential quenched from the melt. r²SCAN in the DFT code relaxed the atoms without spin, in a cell whose volume the potential had set, and HSE06 was run on the result. A gap lies between a cell's highest filled and lowest empty levels at Γ, so tail and defect states count. The formation energy is from the elements' crystals and O₂ and N₂ molecules, with no correction. The quench is many orders of magnitude faster than any real melt's, and the glass has no hydrogen or pores, so a deposited film may be denser or lighter. This composition may crystallise or unmix when it is really melted.", "check_against_measurements": "None of these values has been checked against measurements.", "atoms_in_the_cell": {"O": 53, "Sc": 6, "Si": 19, "Ti": 3}, "shows_crystalline_order": false, "formation_energy_ev_per_atom": -3.064, "r2scan_gap_ev": 3.026, "hse06_gap_ev": 4.347, "relaxation": {"converged": true, "steps": 8, "energy_change_ev": -0.165, "largest_force_left_ev_per_angstrom": 0.05}, "structure_from_the_learned_potential": {"cubic_cell_side_angstrom": 10.605, "positions_angstrom": {"O": [[8.731, 7.659, 7.329], [6.716, 4.269, 10.313], [4.319, 1.577, 6.705], [2.423, 7.761, 6.696], [7.123, 7.351, 5.089], [2.512, 6.993, 9.136], [6.37, 9.183, 10.268], [1.62, 0.65, 6.844], [6.691, 7.223, 1.458], [9.056, 3.284, 3.936], [2.031, 7.168, 1.063], [7.999, 7.173, 9.805], [5.188, 5.514, 3.033], [1.294, 9.479, 1.885], [9.637, 0.944, 7.537], [2.489, 3.416, 6.51], [1.081, 3.415, 3.816], [4.941, 0.759, 10.169], [3.859, 8.472, 2.432], [4.18, 5.841, 0.244], [3.585, 9.911, 5.668], [10.267, 9.551, 5.947], [5.085, 4.392, 5.465], [1.215, 5.517, 7.377], [10.475, 3.598, 6.163], [6.261, 9.541, 3.265], [7.384, 0.754, 0.772], [1.95, 1.058, 3.142], [3.593, 3.354, 8.98], [6.186, 7.181, 7.785], [7.722, 1.081, 3.513], [6.058, 3.198, 7.906], [0.856, 3.135, 8.608], [10.474, 1.271, 4.998], [3.885, 5.605, 7.333], [3.148, 9.43, 0.13], [8.663, 9.079, 0.915], [7.302, 10.127, 5.724], [6.39, 3.317, 3.386], [3.722, 3.25, 3.381], [9.943, 0.534, 2.045], [2.256, 1.113, 10.058], [1.734, 4.874, 10.482], [7.29, 0.585, 8.777], [1.716, 8.633, 4.324], [8.47, 2.838, 8.956], [7.322, 2.396, 5.702], [7.84, 5.198, 8.061], [9.622, 0.633, 10.14], [3.587, 10.262, 8.262], [4.276, 7.51, 4.958], [1.965, 2.756, 1.35], [8.855, 9.275, 3.916]], "Sc": [[5.833, 5.393, 1.035], [1.21, 0.764, 1.243], [0.336, 9.909, 3.748], [6.353, 1.325, 6.898], [5.459, 7.764, 3.215], [5.498, 6.411, 6.134]], "Si": [[6.43, 0.177, 10.189], [5.032, 4.109, 3.855], [8.844, 1.297, 8.869], [2.508, 6.47, 7.629], [7.612, 2.558, 4.141], [7.672, 6.814, 8.252], [1.088, 3.907, 7.19], [7.437, 8.148, 0.351], [2.615, 8.615, 1.462], [0.065, 0.415, 6.428], [8.883, 0.089, 0.933], [2.259, 2.652, 2.979], [7.469, 10.2, 4.026], [7.225, 3.903, 8.843], [3.484, 0.071, 9.803], [10.432, 2.917, 4.707], [3.223, 0.344, 6.834], [2.652, 6.194, 10.544], [2.954, 8.434, 5.309]], "Ti": [[8.391, 8.505, 5.738], [2.103, 3.165, 9.965], [4.154, 3.636, 7.251]]}}, "structure_relaxed_by_dft": {"cubic_cell_side_angstrom": 10.605, "positions_angstrom": {"O": [[8.71, 7.647, 7.339], [6.731, 4.241, 10.316], [4.291, 1.565, 6.691], [2.403, 7.745, 6.68], [7.1, 7.338, 5.08], [2.604, 7.041, 9.126], [6.363, 9.196, 10.299], [1.612, 0.667, 6.863], [6.729, 7.244, 1.488], [9.018, 3.278, 3.98], [2.06, 7.188, 1.039], [7.925, 7.144, 9.807], [5.254, 5.499, 3.013], [1.301, 9.465, 1.915], [9.63, 0.934, 7.523], [2.444, 3.422, 6.526], [1.057, 3.429, 3.84], [4.971, 0.786, 10.134], [3.866, 8.454, 2.452], [4.262, 5.895, 0.234], [3.558, 9.891, 5.682], [10.301, 9.548, 5.916], [5.071, 4.38, 5.445], [1.206, 5.524, 7.442], [10.446, 3.63, 6.183], [6.261, 9.54, 3.232], [7.422, 0.773, 0.758], [2.014, 1.091, 3.13], [3.559, 3.385, 8.945], [6.157, 7.206, 7.75], [7.768, 1.042, 3.521], [6.049, 3.135, 7.933], [0.838, 3.144, 8.627], [10.488, 1.289, 5.01], [3.862, 5.58, 7.31], [3.182, 9.487, 0.195], [8.678, 9.093, 0.87], [7.271, 10.079, 5.704], [6.361, 3.246, 3.397], [3.685, 3.319, 3.355], [9.972, 0.53, 2.032], [2.315, 1.164, 10.095], [1.837, 4.914, 10.434], [7.308, 0.576, 8.776], [1.716, 8.596, 4.314], [8.493, 2.85, 8.941], [7.277, 2.324, 5.709], [7.769, 5.193, 8.036], [9.652, 0.652, 10.123], [3.57, 10.251, 8.276], [4.272, 7.505, 4.947], [1.882, 2.805, 1.362], [8.838, 9.212, 3.915]], "Sc": [[5.901, 5.42, 1.019], [1.278, 0.762, 1.272], [0.303, 9.833, 3.755], [6.313, 1.297, 6.931], [5.472, 7.758, 3.207], [5.475, 6.397, 6.116]], "Si": [[6.452, 0.189, 10.201], [5.034, 4.114, 3.836], [8.86, 1.305, 8.862], [2.508, 6.476, 7.637], [7.592, 2.512, 4.153], [7.632, 6.81, 8.243], [1.047, 3.932, 7.217], [7.437, 8.156, 0.358], [2.628, 8.623, 1.493], [0.07, 0.406, 6.415], [8.92, 0.099, 0.912], [2.228, 2.699, 2.97], [7.473, 10.155, 4.012], [7.212, 3.881, 8.839], [3.502, 0.096, 9.819], [10.414, 2.928, 4.726], [3.203, 0.327, 6.845], [2.733, 6.248, 10.531], [2.946, 8.414, 5.305]], "Ti": [[8.336, 8.461, 5.752], [2.091, 3.207, 9.972], [4.103, 3.637, 7.216]]}}, "run_times": ["a learned potential's quench at 7 K/ps in LAMMPS, 4 melts to a run, 4 runs (400 to 403 atoms): 2,982 to 4,241 s each on 4 vCPUs (AMD EPYC, Intel Xeon).", "a learned potential's quench of 6 small cells in LAMMPS (81 atoms): 194 s on 4 vCPUs (AMD EPYC).", "r²SCAN relaxation, 6 runs (79 to 81 atoms): 46 to 138 s each on 16 vCPUs (Intel Xeon).", "r²SCAN single point, 6 runs (79 to 81 atoms): 8 to 16 s each on 16 vCPUs (Intel Xeon).", "HSE06 single point, 6 runs (79 to 81 atoms): 12 to 58 s each on 16 vCPUs (AMD EPYC, Intel Xeon)."]}